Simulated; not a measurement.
{"reaction": "In(CH3)3 + SiF4 → In(CH3)2F + SiF3CH3", "what": "Exchange of ligands in the gas: CH3 on In changes places with F on the Si of SiF4.", "about": "One reaction of two uncharged molecules in the gas. The first is a precursor for atomic layer or chemical vapour deposition, a fragment of one or the product of its earlier exchanges, and the other a co-reactant, etchant, by-product or radical that it may meet. Such reactions run where doses overlap, and are only analogues of those on a surface. The reaction was listed by rule, so the same pair may react faster in another way, and its molecules may never have been made. Each is taken as a monomer, though some, such as BH3 and many of Al's, dimerise. Formulas show which atoms are joined, and no multiple bonds.", "method": {"program": "PySCF 2.15.1, in Gaussian basis sets with density fitting. Elements beyond Kr have scalar-relativistic core potentials, and lighter ones no relativity.", "search": "The learned potential OrbMol-v2 searched each molecule's shapes, conformers and spins. It sought the path from random guesses with the bonds half made, and by drawing the free molecules together, and followed each saddle down on both sides. Isomers of one complex are taken to interconvert freely.", "structures": "The lowest few forms of each molecule and the lowest path's saddles were relaxed in ωB97X-D3(BJ), in def2-TZVP with def2-SVP on C and H. So were that path's intermediates, and the reactants' complex and the deepest one where the potential binds them by over 34 kJ/mol, in one whole spin. That functional also gave the harmonic vibrations (by finite differences), the dipoles, the Mayer bond orders and the Hirshfeld charges, whose free atoms are spherical, spin-restricted Hartree–Fock ones.", "energies": "Single points on those structures in def2-TZVPD, with no counterpoise correction. ωB97M-V is the main method, and each molecule has the spin that is lowest in it. Open shells are unrestricted, and so is a singlet saddle, pair's complex or molecule with a partly filled d shell, where ωB97X-D3(BJ) finds that lower. Those states were tested for stability only in that functional, from which the others start. The d⁰ molecules of Cr, Ru and Os were tested too, unless a doubt says otherwise, but are taken as open shells only where all four functionals prefer that by 8 kJ/mol or more, since exact exchange favours it. Other singlet molecules are restricted and untested. r²SCAN has no exact exchange, and usually puts barriers too low. Spin–orbit coupling is left out, but for the levels of free O, OH and halogen atoms, which are from separate first-order PBE0 runs in our DFT code.", "CCSD(T)": "On restricted Hartree–Fock orbitals with a frozen core, in def2-TZVPP, plus MP2's change on going to def2-QZVPP. It isn't extrapolated to a complete basis. Transition metals' outer s and p shells, and the d shells of Ga to Br and In to I, are correlated in these valence bases with no counterpoise correction, which overbinds their saddles and complexes (by up to 26 kJ/mol, or 39%, in a few tests in MP2).", "thermal_terms": "Ideal gases at 1 bar, of rigid rotors with unscaled harmonic vibrations, each in one conformer. The entropy of modes under about 100 cm⁻¹ is damped by Grimme's formula. All the methods share these terms.", "rates": "Transition-state theory from the free reactants over each saddle, with Eckart's tunnelling. That is in series with their meeting, as hard spheres 5 Å across, and with the products' parting, by detailed balance with such a meeting (or for a single product, with its falling apart at kT/h). They're forward rates, in the limit of high pressure, with any complex in a steady state. An error of 10 kJ/mol changes one eightfold at 300 °C. The shared entropies' error can be tenfold too, and isn't in the spread."}, "known_errors": ["Against measurements on small molecules, ωB97M-V missed three of our five marks. Its reaction enthalpies are off by 7 kJ/mol on average (8%) in 27 cases with no transition metal, which passed, and by 20 (24%) in 14 with one, which missed. Its 16 rates of abstraction are off threefold on average, which passed. Its 12 other rates are off twentyfold, and their changes between like cases by 106%, which missed. The worst are its only two of transition metals: Ti(NMe2)4 with NH3 is ten million times too slow, for no known reason, and Fe(CO)4 with H2, which changes spin, 20,000 times too fast. Its 20 activation energies are off by 7 kJ/mol (42%), which missed. In that order CCSD(T), which lacks that Ti case, is off by 6%, 16%, elevenfold, eightfold and 21%. Four more cases have no calculated rate. Nearly all the rates are of silanes and germanes, and none is of Mo, W, Ru, Rh or Ir, nor of an exchange between centres, a silylation, an addition to an oxo or a transfer of O.", "In 47 random cases with a rate, most of them small, a separate search from other random starts gave one over ten times higher in 1 (2%), by 300,000 times, and over ten times lower in 2.", "DFT refines only the potential's lowest saddle for a stage, unless that fails. "], "molecules": {"In(CH3)3": {"spin": "singlet", "reacting_bonds": ["In–C 2.15 Å, order 1.03"], "charges_e": ["In +0.60"], "dipole_D": 0.01, "symmetry_number": 6}, "SiF4": {"spin": "singlet", "reacting_bonds": ["Si–F 1.57 Å, order 1.20"], "charges_e": ["Si +0.69"], "dipole_D": 0.0, "symmetry_number": 12}, "In(CH3)2F": {"spin": "singlet", "reacting_bonds": ["In–F 1.98 Å, order 0.78"], "charges_e": ["In +0.68"], "dipole_D": 3.74, "symmetry_number": 2}, "SiF3CH3": {"spin": "singlet", "reacting_bonds": ["Si–C 1.83 Å, order 1.18"], "charges_e": ["Si +0.59"], "dipole_D": 2.43, "symmetry_number": 3}}, "reaction_enthalpy_at_298_K_kJ_mol": {"ωB97M-V": 8.9, "PW6B95-D3(BJ)": 6.0, "PBE0-D3(BJ)": 5.5, "r²SCAN-D4": 4.5, "CCSD(T)": 21.2, "range": "16.7 kJ/mol, 181% of their mean size", "signs": "agree"}, "of_which_zero_point_kJ_mol": 2.9, "reaction_entropy_at_298_K_J_mol_K": 5.4, "ωB97M-V_reaction_free_energy_at_1_bar_kJ_mol": {"100 °C": 6.5, "200 °C": 5.5, "300 °C": 4.5, "400 °C": 3.4}, "paths": [{"whole_spin": "singlet", "tries": 128, "path": "The lowest found. A lower one may exist.", "stages": [{"saddle_between": "the reactants' complex and the products' complex, by descents on the potential, whose saddle is like this one", "imaginary_mode_cm-1": "193i", "enthalpy_over_the_free_reactants_at_298_K_kJ_mol": {"ωB97M-V": 55.1, "PW6B95-D3(BJ)": 54.3, "PBE0-D3(BJ)": 57.6, "r²SCAN-D4": 48.9, "CCSD(T)": 64.4, "range": "15.5 kJ/mol, 28% of their mean size", "signs": "agree"}, "of_which_zero_point_kJ_mol": 6.5, "entropy_at_298_K_J_mol_K": -175.1, "parting": ["In–C 2.29 Å, order 0.62", "Si–F 1.64 Å, order 0.92"], "forming": ["In–F 2.32 Å, order 0.14", "Si–C 2.35 Å, order 0.51"], "charge_on_the_first_reactants_atoms_e": 0.18, "structure_Å": "In 0.00 0.00 0.00; C -1.98 -0.56 0.54; H -2.57 0.33 0.79; H -2.49 -1.11 -0.27; H -1.93 -1.20 1.43; C 0.69 1.26 1.78; H -0.07 1.15 2.56; H 0.32 2.05 1.08; H 1.54 1.80 2.22; C 1.21 0.20 -1.73; H 1.15 -0.71 -2.35; H 0.86 1.05 -2.35; H 2.25 0.38 -1.44; F 3.17 0.49 1.09; Si 2.27 -0.46 2.01; F 1.28 -1.50 1.22; F 3.40 -1.57 2.30; F 1.91 -0.16 3.53"}], "lowest_complexes_found": [{"what": "the products' complex", "enthalpy_over_the_free_reactants_at_298_K_kJ_mol": {"ωB97M-V": -44.7, "PW6B95-D3(BJ)": -45.9, "PBE0-D3(BJ)": -39.5, "r²SCAN-D4": -50.0, "range": "10.5 kJ/mol, 23% of their mean size", "signs": "agree"}, "entropy_at_298_K_J_mol_K": -158.4, "parting": ["In–C 4.34 Å, order 0.00", "Si–F 1.92 Å, order 0.54"], "forming": ["In–F 2.13 Å, order 0.36", "Si–C 1.85 Å, order 1.15"], "other_bonds_between_the_two": ["In–F 2.30 Å, order 0.19"], "charge_on_the_first_reactants_atoms_e": 0.37}]}], "rates": {"°C": [100, 200, 300, 400], "log10_rate_constant_cm3_per_molecule_and_s": {"ωB97M-V": [-23.3, -21.5, -20.3, -19.4], "PW6B95-D3(BJ)": [-23.2, -21.4, -20.2, -19.4], "PBE0-D3(BJ)": [-23.6, -21.8, -20.5, -19.6], "r²SCAN-D4": [-22.4, -20.8, -19.7, -18.9], "CCSD(T)": [-24.6, -22.5, -21.1, -20.1], "range": [2.2, 1.7, 1.4, 1.2]}, "ωB97M-V_log10_chance_per_collision": [-13.7, -12.0, -10.8, -10.0], "ωB97M-V_limited_at_300_°C_by": "a saddle", "ωB97M-V_tunnelling_factor_at_the_highest_saddle": [1.0, 1.0, 1.0, 1.0]}, "run_times": ["search over shapes, conformers and spins, with the learned potential OrbMol-v2, 4 runs (5 to 13 atoms): 15 to 20 s each on 4 vCPUs (AMD EPYC, Intel Xeon).", "ωB97X-D3(BJ) relaxations and vibrations, and single points in four functionals, in PySCF, 2 runs (10 to 13 atoms): 242 to 356 s each on 4 vCPUs (AMD EPYC, Intel Xeon).", "ωB97X-D3(BJ) relaxations and vibrations, and single points in four functionals, in PySCF, 2 runs (5 to 8 atoms): 58 to 91 s each on 8 vCPUs (AMD EPYC).", "search for a reaction's path, with the learned potential OrbMol-v2, 2 runs (18 atoms): 642 to 672 s each on 16 vCPUs (AMD EPYC, Intel Xeon).", "ωB97X-D3(BJ) saddle search and vibrations, and single points in four functionals, in PySCF (18 atoms): 1,552 s on 8 vCPUs (AMD EPYC).", "ωB97X-D3(BJ) relaxation of a complex, its vibrations, and single points in four functionals, in PySCF (18 atoms): 2,321 s on 8 vCPUs (Intel Xeon).", "CCSD(T) in a triple-zeta basis, and MP2 in that and a quadruple-zeta one, in PySCF (18 atoms): 7,531 s on 32 vCPUs (AMD EPYC).", "CCSD(T) in a triple-zeta basis, and MP2 in that and a quadruple-zeta one, in PySCF, 4 runs (5 to 13 atoms): 86 to 517 s each on 8 vCPUs (AMD EPYC)."]}